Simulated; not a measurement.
{"material": "Pm-3m ScPt₃(110) on I-42d CuGaSe₂(110)", "family": "metals on semiconductors and insulators", "design": {"substrate": "CuGaSe2", "film": "ScPt3", "fit": 1}, "method": "One abrupt interface between two stoichiometric slabs in vacuum, at 0 K, with the film strained to the substrate. Indices are on the axes of each space group's standard setting. Each crystal was relaxed beforehand in r²SCAN+rVV10 in VASP. The learned potential PET-MAD ranked its faces and endings, and with D3 chose the arrangement, and but for magnetic metals and some other magnets set the film's thinning and inner displacements and each slab's far face, which DFT holds as they are. r²SCAN+rVV10 in our DFT code (PAW, 480 eV, dipole correction) relaxed up to 6 Å on each side of the interface, and the same atoms of each slab alone, for up to three pairs of endings. The values are those of the pair with the highest work of separation less the cost of its two cuts, which is the potential's less what the bare slabs gain in DFT. Band edges are those of the unstrained bulk crystals in HSE06, plus any spin–orbit shift from r²SCAN in VASP, lined up by the atoms' potentials in each slab's middle, and followed to the interface along any field there.", "check_against_measurements": {"summary": "The barriers were compared with published measurements on 249 pairs, whatever face was measured and with a pair's two barriers related by its measured gap, and were 0.45 eV off for electrons and 0.53 for holes (root mean square), with the largest misses on wide gaps. Their differences between two substrates under one metal beat predicting none, though for electrons only narrowly without the gaps of over 5 eV, but those between two metals on one substrate didn't: they were 0.44 eV off against 0.38, though 70% of those measured at 0.2 eV or more had the right sign. The works were compared with those of 62 pairs, mostly from liquid drops on ceramics or glass and then raised by 28% (the median by which the solid metals' calculated surface energies exceed their liquids' measured surface tensions), and were 0.76 J/m² too high on average, most of all on nitrides, SiC and diamond, and their differences were worse than predicting none (1.04 against 0.54 J/m²). The dipole is unchecked. Where two metals' barriers were calculated to differ by 0.65 eV or more, the measured difference was typically a third of that, so a ranking of metals is the calculation's, and may not hold in real contacts. The 25 electron barriers that were calculated at 0.6 eV or less, with 1.5 eV or more for holes, were 0.5 eV too low on average. About a fifth of the library was added after this comparison: most of its magnets, ordered alloys and semimetals, every crystal of over 24 atoms, and those with Pr, Nd or a noble gas. Eleven electron barriers with those metals, seven of them Cr's, were then 0.77 eV off, or 0.43 without Cr on BN, which was 2.2 eV too low. Three more were stopped unfinished.", "properties": {"electron barrier": {"bar": "missed, with an error in a change of substrate of 0.63 eV, against a bar of 0.40 and 1.31 for predicting no change", "least_change_taken_as_resolved": "0.65 eV"}, "hole barrier": {"bar": "missed, with an error in a change of substrate of 0.80 eV, against a bar of 0.40 and 1.71 for predicting no change", "least_change_taken_as_resolved": "0.8 eV"}}, "failed": {"a barrier's change between two metals on one substrate": "an error of 0.44 eV, against a bar of 0.40 and 0.38 for predicting no change", "work of separation": "an error in a change of 1.04 J/m², against a bar of 0.45 and 0.54 for predicting no change"}}, "known_limit": "Against measurements of liquid metals on crystals with a gap, this method's works of separation did worse than predicting no change. They are those of ideal, clean faces, and can be many times the measured ones, above all on diamond, SiC and nitrides. Our DFT code often warns that a k-mesh, which is shifted off Γ, lacks the crystal's symmetry. For 107 bulk crystals with that warning, the HSE06 gaps were within 0.1 eV of VASP's. Its effect on the slabs is untested.", "warnings": ["Nothing tests how far the two crystals would react in time, or whether this interface could be grown. Other faces, endings or oxygen contents can give very different values."], "caution": "Some of these results are doubtful; see the notes after them.", "substrate": {"formula": "CuGaSe2", "space_group": "I-42d", "lattice_lengths_A": [5.594, 5.594, 11.04], "face": "(110)", "cells_in_the_ending": 1, "outer_planes_before_relaxing": "CuGaSe₂, CuGaSe₂ at 2.0 Å", "on_the_relaxed_bare_face": "each element's outermost atom lies at a depth of 0.0 Å for Se, 0.9 Å for Ga and 0.9 Å for Cu", "hse06_gap_eV": 1.36, "r2scan_rvv10_gap_without_spin_orbit_coupling_eV": 0.59, "spin_orbit_coupling_included": true, "bare_ionisation_energy_eV": 5.59, "bare_electron_affinity_eV": 4.23}, "film": {"formula": "ScPt3", "space_group": "Pm-3m", "lattice_lengths_A": [3.973, 3.973, 3.973], "face": "(110)", "cells_in_the_ending": 1, "outer_planes_before_relaxing": "Pt₂, ScPt at 1.4 Å, Pt₂ at 2.8 Å", "on_the_relaxed_bare_face": "each element's outermost atom lies at a depth of 0.0 Å for Pt and 1.3 Å for Sc", "note": "The lattice lengths are the unstrained crystal's, and the bare levels the strained film's.", "bare_work_function_eV": 4.87}, "fit": "2 cells of ScPt₃(110) on 1 of CuGaSe₂(110), with [1-1-1] along [1-11], in 43.7 Å² and 88 atoms; the film is strained by −0.4% and −1.8% in the plane and +1.1% along its normal", "values": {"electron_barrier_eV": 0.61, "hole_barrier_eV": 0.75, "work_of_separation_J_per_m2": 2.21, "shortest_distance_across_A": 2.39, "interface_dipole_eV": 0.03}, "standard_errors": {}, "definitions": {"electron_barrier_eV": "The substrate's conduction edge less the Fermi level.", "hole_barrier_eV": "The Fermi level less the substrate's valence edge.", "work_of_separation_J_per_m2": "The energy to part the interface into two relaxed slabs, with the film still strained.", "shortest_distance_across_A": "The shortest distance between an atom of the substrate and one of the film.", "interface_dipole_eV": "How far joining raises the film's levels against the substrate's, from where a common vacuum level puts them."}, "search": ["the learned potential PET-MAD, with D3's dispersion, relaxed 32 placings of 2 pairs of endings, and has a work of separation of 2.34 J/m² for this one", "CuGaSe₂ ends, before relaxing and in one cell of its face, in CuGaSe₂, CuGaSe₂ at 2.0 Å", "ScPt₃ ends, before relaxing and in one cell of its face, in Pt₂, ScPt at 1.4 Å, Pt₂ at 2.8 Å"], "other_endings": ["in the same DFT with ScPt₃ ending in ScPt, Pt₂ at 1.4 Å, ScPt at 2.8 Å, which ranks 0.47 J/m² behind: electron barrier 0.83 eV, hole barrier 0.53 eV, dipole −1.38 eV and work of separation 1.73 J/m², with a bare work function of 3.68 eV for ScPt₃ and Pt–Ga nearest across (its joined cell's furthest atom, of Cu, moved 0.76 Å; less sure, for charge in r²SCAN's own bands)"], "bonding": "shortest distance across 2.39 Å (Pt–Se, the film's atom first); contacts within 1.17 times their covalent radii and 0.7 Å of both atoms' shortest: Pt–Se 9.2 per nm² at 2.39–2.52 Å, Pt–Ga 11.4 per nm² at 2.59–2.63 Å, Pt–Cu 4.6 per nm² at 2.59–2.66 Å, Sc–Cu 2.3 per nm² at 3.22 Å", "structure": {"cell_A": [[6.791, 0.0, 0.0], [-2.183, 6.431, 0.0], [0.0, 0.0, 50.4]], "symbols": "Se Cu Ga Se Se Cu Ga Se Se Cu Ga Se Se Cu Ga Se Se Cu Ga Se Se Cu Ga Se Se Cu Ga Se Se Cu Ga Se Se Cu Ga Se Se Cu Ga Se Se Cu Ga Se Se Cu Ga Se Sc Pt Pt Pt Sc Pt Pt Pt Sc Pt Pt Pt Sc Pt Pt Pt Sc Pt Pt Pt Sc Pt Pt Pt Sc Pt Pt Pt Sc Pt Pt Pt Sc Pt Pt Pt Sc Pt Pt Pt", "substrate_atoms": 48, "positions_from_the_learned_potential_A": [[-1.15, 5.7, 7.32], [5.3, 3.41, 7.92], [3.08, 0.39, 7.89], [3.39, 2.47, 6.97], [0.1, 2.42, 9.33], [2.5, 3.03, 9.12], [6.72, 0.0, 9.31], [2.31, 5.52, 9.32], [3.44, 2.4, 11.26], [1.21, 6.42, 11.27], [-1.07, 3.23, 11.28], [-1.07, 5.65, 11.3], [2.34, 5.64, 13.25], [6.79, 0.0, 13.26], [2.3, 3.22, 13.26], [0.02, 2.4, 13.28], [-1.07, 5.61, 15.23], [5.7, 3.22, 15.24], [3.4, 0.0, 15.24], [3.43, 2.42, 15.26], [0.04, 2.42, 17.2], [2.3, 3.22, 17.22], [6.79, 0.0, 17.22], [2.33, 5.61, 17.23], [3.42, 2.4, 19.18], [3.4, 0.0, 19.2], [5.7, 3.22, 19.2], [-1.05, 5.64, 19.21], [2.34, 5.64, 21.16], [6.79, 0.0, 21.17], [2.3, 3.22, 21.17], [0.02, 2.4, 21.19], [-1.07, 5.61, 23.14], [5.7, 3.22, 23.15], [3.4, 0.0, 23.15], [3.43, 2.42, 23.17], [0.06, 2.43, 25.07], [2.32, 3.18, 25.15], [0.02, 0.01, 25.15], [2.36, 5.58, 25.1], [3.39, 2.42, 27.2], [3.29, 0.08, 26.88], [5.61, 3.22, 26.98], [-1.11, 5.68, 27.18], [2.33, 5.58, 28.83], [6.59, 0.32, 29.12], [3.5, 2.44, 29.71], [0.31, 2.76, 28.84], [5.76, 0.81, 43.43], [3.52, 2.42, 43.33], [3.53, 4.84, 42.18], [3.5, 0.0, 42.18], [3.51, 2.42, 40.66], [5.76, 0.82, 40.72], [3.49, 0.01, 39.27], [3.54, 4.84, 39.26], [5.76, 0.81, 37.87], [3.52, 2.42, 37.87], [3.55, 4.83, 36.45], [3.49, 0.01, 36.45], [3.52, 2.42, 35.07], [5.76, 0.81, 35.03], [3.48, 0.0, 33.64], [3.55, 4.84, 33.63], [5.76, 0.8, 32.21], [3.51, 2.43, 32.31], [3.56, 4.8, 30.79], [3.52, 0.07, 30.81], [1.27, 4.03, 43.43], [-0.97, 5.64, 43.33], [1.23, 1.63, 42.18], [-0.99, 3.22, 42.18], [-0.97, 5.64, 40.66], [1.27, 4.03, 40.72], [-1.0, 3.22, 39.27], [1.24, 1.62, 39.26], [1.27, 4.03, 37.87], [-0.97, 5.64, 37.87], [1.24, 1.62, 36.45], [-1.0, 3.22, 36.45], [-0.97, 5.63, 35.02], [1.27, 4.03, 35.02], [-1.0, 3.23, 33.63], [1.24, 1.62, 33.64], [1.27, 4.04, 32.19], [-0.97, 5.63, 32.21], [1.28, 1.59, 30.83], [-1.05, 3.16, 30.81]], "relaxed_positions_A": [[-1.15, 5.7, 7.32], [5.3, 3.41, 7.92], [3.08, 0.39, 7.89], [3.39, 2.47, 6.97], [0.1, 2.42, 9.33], [2.5, 3.03, 9.12], [6.72, 0.0, 9.31], [2.31, 5.52, 9.32], [3.44, 2.4, 11.26], [1.21, 6.42, 11.27], [-1.07, 3.23, 11.28], [-1.07, 5.65, 11.3], [2.34, 5.64, 13.25], [6.79, 0.0, 13.26], [2.3, 3.22, 13.26], [0.02, 2.4, 13.28], [-1.07, 5.61, 15.23], [5.7, 3.22, 15.24], [3.4, 0.0, 15.24], [3.43, 2.42, 15.26], [0.04, 2.42, 17.2], [2.3, 3.22, 17.22], [6.79, 0.0, 17.22], [2.33, 5.61, 17.23], [3.42, 2.4, 19.18], [3.4, 0.0, 19.2], [5.7, 3.22, 19.2], [-1.05, 5.64, 19.21], [2.34, 5.64, 21.16], [6.79, 0.0, 21.17], [2.3, 3.22, 21.17], [0.02, 2.4, 21.19], [-1.07, 5.61, 23.14], [5.7, 3.22, 23.15], [3.4, 0.0, 23.15], [3.43, 2.42, 23.17], [0.05, 2.43, 25.07], [2.31, 3.19, 25.15], [0.03, 0.01, 25.15], [2.36, 5.58, 25.1], [3.36, 2.42, 27.19], [3.31, 0.07, 26.89], [5.58, 3.21, 26.97], [-1.1, 5.67, 27.19], [2.32, 5.6, 28.86], [6.58, 0.31, 29.17], [3.49, 2.45, 29.76], [0.27, 2.69, 28.85], [5.76, 0.82, 43.47], [3.52, 2.43, 43.38], [3.53, 4.85, 42.22], [3.5, 0.01, 42.22], [3.51, 2.43, 40.7], [5.76, 0.82, 40.76], [3.49, 0.02, 39.31], [3.54, 4.84, 39.31], [5.76, 0.82, 37.91], [3.51, 2.43, 37.91], [3.54, 4.84, 36.49], [3.48, 0.02, 36.49], [3.52, 2.43, 35.1], [5.75, 0.82, 35.07], [3.48, 0.01, 33.66], [3.54, 4.85, 33.66], [5.76, 0.82, 32.25], [3.5, 2.45, 32.35], [3.59, 4.81, 30.81], [3.51, 0.06, 30.84], [1.27, 4.04, 43.47], [-0.97, 5.65, 43.38], [1.23, 1.64, 42.22], [-0.99, 3.23, 42.22], [-0.98, 5.64, 40.7], [1.27, 4.04, 40.76], [-1.0, 3.23, 39.31], [1.24, 1.63, 39.31], [1.27, 4.04, 37.91], [-0.97, 5.64, 37.91], [1.24, 1.62, 36.49], [-1.0, 3.23, 36.49], [-0.97, 5.64, 35.07], [1.27, 4.04, 35.06], [-0.99, 3.24, 33.66], [1.24, 1.62, 33.67], [1.26, 4.04, 32.23], [-0.97, 5.63, 32.28], [1.29, 1.57, 30.86], [-1.03, 3.18, 30.83]], "largest_force_eV_per_A": 0.019}, "notes_on_the_results": {"warnings": ["The joined cell has rearranged, moving an atom of Ga in CuGaSe₂ by 1.6 Å, and another search could end elsewhere.", "The crystals have begun to react or mix, and the values include that. These atoms have lost at least half of their shortest bonds to their own crystal, and are bonded to the other: 1 Ga of CuGaSe₂ (from Se to Pt)."]}, "run_times": ["structure search with the learned potential PET-MAD and D3 (88 atoms): 282 s on 16 vCPUs (AMD EPYC).", "r²SCAN+rVV10 potentials and edges of a bulk crystal in our DFT code (8 atoms): 7 s on 16 vCPUs (AMD EPYC).", "HSE06 band edges of a bulk crystal in our DFT code (8 atoms): 14 s on 16 vCPUs (AMD EPYC).", "r²SCAN+rVV10 relaxation of a slab in our DFT code, 5 runs (40 to 88 atoms): 54 to 693 s each on 16 vCPUs (AMD EPYC, Intel Xeon).", "r²SCAN+rVV10 single point of a slab in our DFT code, 5 runs (40 to 88 atoms): 65 to 433 s each on 16 vCPUs (AMD EPYC, Intel Xeon)."]}